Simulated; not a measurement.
{"series": "Paramagnetic Fe on a site of a group-IV crystal, at the charge -1, with S = 5/2", "what_changes": "the host or the site, and with them perhaps the atom that holds the spin", "about": "These values are gathered from the members' own records, and the series may have further members that aren't given here. A pair of members is compared in the methods that have both. The methods disagree on it if two put it in opposite orders, each by more than any stated margin, and it's otherwise too close to tell if one is within that margin. Signs are counted likewise. A percentage is null where the mean size is within the margin. Agreement between methods doesn't show that they're right.", "quantities": [{"quantity": "the isotropic hyperfine coupling of ⁵⁷Fe, in MHz", "methods_and_checks": ["These are calculated by DFT in VASP, in HSE06, a dielectric-dependent PBE0, r²SCAN and PBEsol, all at HSE06's static structure, with no spin–orbit coupling. Even in the hybrids, a small isotropic part can be off by tens of per cent or more for that reason, as each record's tests on radicals show. Each cell has one k-point. For the same spin density a coupling goes as 1/S. Against measured couplings, HSE06's median error in size was 7% for nuclei other than transition-metal guests' own, which passed our check, and 39% for those, which missed it: d³ and d⁵ ions were too small, and the d⁷ and d⁸ ions of Co, Ni and Cu too large."], "members": [{"member": "Fe_Si(-1) in 3C-SiC", "note": "its own record has a further note", "HSE06": -10.6, "DD-PBE0": -9.61, "PBEsol": -7.02}, {"member": "Fe_Si(-1) in 4H-SiC", "note": "on the hexagonal site of Si", "HSE06": -10.6, "DD-PBE0": -9.54, "PBEsol": -7.34}, {"member": "Fe_Si(-1) in SiGe, ordered as zinc blende (the real alloy is random)", "note": "another state is close", "HSE06": -6.28, "DD-PBE0": -4.39, "PBEsol": -3.11}, {"member": "Fe_Si(-1) in silicon", "HSE06": -6.34, "DD-PBE0": -4.69, "PBEsol": -3.06}]}, {"quantity": "the net spin in the space that is nearer to the guest than to any other atom, in electrons", "methods_and_checks": ["These are calculated by DFT in VASP, in HSE06, a dielectric-dependent PBE0, r²SCAN and PBEsol, all at HSE06's static structure, with no spin–orbit coupling. Even in the hybrids, a small isotropic part can be off by tens of per cent or more for that reason, as each record's tests on radicals show. Each cell has one k-point. For the same spin density a coupling goes as 1/S. Against measured couplings, HSE06's median error in size was 7% for nuclei other than transition-metal guests' own, which passed our check, and 39% for those, which missed it: d³ and d⁵ ions were too small, and the d⁷ and d⁸ ions of Co, Ni and Cu too large."], "members": [{"member": "Fe_Si(-1) in 3C-SiC", "note": "its own record has a further note", "HSE06": 3.949, "DD-PBE0": 3.807, "r²SCAN": 3.741, "PBEsol": 3.403}, {"member": "Fe_Si(-1) in 4H-SiC", "note": "on the hexagonal site of Si", "HSE06": 3.961, "DD-PBE0": 3.825, "r²SCAN": 3.774, "PBEsol": 3.542}, {"member": "Fe_Si(-1) in SiGe, ordered as zinc blende (the real alloy is random)", "note": "another state is close", "HSE06": 3.894, "DD-PBE0": 3.642, "r²SCAN": 3.716, "PBEsol": 3.481}, {"member": "Fe_Si(-1) in silicon", "HSE06": 3.848, "DD-PBE0": 3.589, "r²SCAN": 3.636, "PBEsol": 3.386}], "agreement": {"margin": 0.02, "all methods": {"on_each_member's_sign": {"agree": 4, "disagree": 0}, "on_each_pair's_order": {"agree": 3, "disagree": 1, "too_close_to_tell": 2}}, "DD-PBE0 against HSE06": {"on_each_member's_sign": {"agree": 4, "disagree": 0}, "on_each_pair's_order": {"agree": 5, "disagree": 0, "too_close_to_tell": 1}, "mean_difference": -0.197, "mean_absolute_difference_as_percent_of_the_mean_size": 5.0, "mean_absolute_difference_in_changes_between_members_as_percent_of_their_mean_size": 121.6}, "r²SCAN against HSE06": {"on_each_member's_sign": {"agree": 4, "disagree": 0}, "on_each_pair's_order": {"agree": 5, "disagree": 0, "too_close_to_tell": 1}, "mean_difference": -0.196, "mean_absolute_difference_as_percent_of_the_mean_size": 5.0, "mean_absolute_difference_in_changes_between_members_as_percent_of_their_mean_size": 31.2}, "PBEsol against HSE06": {"on_each_member's_sign": {"agree": 4, "disagree": 0}, "on_each_pair's_order": {"agree": 3, "disagree": 1, "too_close_to_tell": 2}, "mean_difference": -0.46, "mean_absolute_difference_as_percent_of_the_mean_size": 11.8, "mean_absolute_difference_in_changes_between_members_as_percent_of_their_mean_size": 112.2}}}]}